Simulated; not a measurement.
{"series": "Thermal ALD on hexagonal MoSi₂(10-11) from MoCl5", "what_changes": "the co-reactant", "about": "These values are gathered from the members' own records, and the series may have further members that aren't given here. A pair of members is compared in the methods that have both. The methods disagree on it if two put it in opposite orders, each by more than any stated margin, and it's otherwise too close to tell if one is within that margin. Signs are counted likewise. A percentage is null where the mean size is within the margin. Agreement between methods doesn't show that they're right.", "quantities": [{"quantity": "the width of the film's window of self-limited growth up to 400 °C, in K (25 for each temperature in it)", "methods_and_checks": ["Our own mean-field simulations of thermal ALD on one face of the film, every 25 °C from 50 to 650 °C, with rate constants from plane-wave DFT: rev-vdW-DF2's structures and vibrations, and each functional's single points. Doses are 10 Pa of the precursor for 2 s and 100 Pa of each co-reactant for 10 s. optB88-vdW is close kin to rev-vdW-DF2, and RPBE has no dispersion, which can give a molecule a false barrier to landing. The model has only the film's own surface and buries free carbon only where a quantity says so, so it can miss the decomposition that ends a real window. It assumes that by-products never return, so that an uphill cycle can run, that a dose of Si or B limits itself, and that just one layer of a compound film can react in a cycle, and mixes freely. It also assumes that H and a co-reactant's own species don't crowd the precursor's, though in DFT's layers they do. Many windows rest on that, so a note gives rev-vdW-DF2's value with shared crowding where it differs. Each cycle has its own list of steps, whose choice can change a carbon-bearing precursor's growth hundreds of times, and decide whether there is any. A full layer can jam, since a step's products need their whole size in it, which can give a false lack of growth. Growth can be very sensitive to those sizes: making one residue 7% smaller cut one cycle's a hundredfold, and giving fragments that differ only in H their own sizes, in place of one, moved some onsets by over 200 K, in several functionals alike. Growth counts as the film's where it's near its composition, the precursor doesn't go on depositing with its residues, and no one foreign solid stays favoured, with over one atom a nm² of its foreign elements on the face, through all the doses (in unlimited growth, the precursor's) of the last cycle, or of most of the last ones where they swing. One usually is after some dose, so a real film may be impure. Growth doesn't count as self-limited where a longer dose of the precursor, or of a co-reactant with Al or Zn, was found to raise the deposit steeply, to several layers. All four functionals put every checked deposition from a halide, a carbonyl or RuO4 too far uphill, by about half of its enthalpy's mean size, so a lack of growth, or etching, may be false even where they agree. This model missed our pass mark against published processes (70% of each outcome right, and temperatures within 50 K, better than guessing their median and 75% in order). So did an earlier version, whose cases guided its changes. It ran at its own doses, on flat faces, and is fitted to no case, but wasn't built blind to any. Growth counted, self-limited or not, at any temperature that the paper tried, unless one foreign solid stayed favoured. The figures are rev-vdW-DF2's. Its new cases are too few for a pass. Of 6 processes that grew the metal, it grew it in 3, but all of those are just old cases with one more dose. In 6 that grew an oxide or a nitride, it grew no metal, but nothing else either. For 7 precursors, its temperatures of decomposition were a mean 219 K from the published ones (42% of the absolute temperature; +162 K with its sign), or 120 K (23%; +40 K) if their carbon can become graphite, against 85 K for guessing their median. Many of the published ones are only upper bounds, and one is disputed. On the old cases, which are no test of the changes, it grew the metal in 19 of the 24 that did (RPBE in 4, and rev-vdW-DF2 in 2 if every adsorbate crowds every other), and wrongly in 3 of the 11 that didn't. It was off by 78 K (16%; +58 K) in 18 lowest reported temperatures of growth, against 47 K for guessing, and by 267 K (50%; +255 K) in 8 of decomposition, or 126 K (24%; +37 K) with graphite, against 86 K. Temperatures outside 50 to 650 °C count as those ends, and without graphite 9 of the 15 precursors didn't decompose below 650 °C. Most of the processes that grew the metal burn the ligands of Ru, Rh or Ir, and none confirms the model's growth from a chloride, or of a silicide or an aluminide. The model also missed our pass mark on published processes for Co, Cu, Ni, Pt, W and four nitrides, with no silicide or aluminide among them. They were listed beforehand, but the model was then changed after runs on closely related cycles, and a few weren't calculated. In rev-vdW-DF2 it grew the metal in 13 of 15 that did (7 if every adsorbate crowds every other, and 4 in RPBE), though two of those were only a Cu precursor's own decomposition. The count stayed at 13 until more of nitrogen's steps were added, which made it 14, but that came after these results had been seen, so the gain is no test. It grew the metal in just 2 of 12 more that had been set aside as poorer tests. It grew a conducting nitride in 2 of 10 that did, and only from 450 °C. Of 28 that gave an oxide, another nitride or nothing, it wrongly grew the conductor in 11 (4 with that crowding), and nothing in 14. With O₂ or O₃ as the only co-reactant, all 12 processes of Co, Cu, Ni and W really gave oxides, but it gave the metal in 7. It was off by a mean 122 K (23% of the absolute temperature; +89 K with its sign) in 11 lowest reported temperatures of growth, most of all on the nitrides, against 79 K for guessing their median. In 11 temperatures of decomposition, many only bounds and none on Cu or Ni, it was off by 264 K (51%; +264 K), or 135 K (26%; +84 K) with graphite, against 66 K. Those figures count as 650 °C the 2 that didn't grow below that, and the 7 that didn't decompose (1 with graphite)."], "members": [{"member": "Si2Cl6 and then H2", "note": "MoCl4 leaves as fast as its vapour pressure in the model allows at 50 °C in optB88-vdW. That rate is an upper bound, and the pressure can be several powers of ten off, so any etching, onset or end of growth there is unsure. In rev-vdW-DF2 at 375 to 400 °C a dose converts or removes nearly all of the main solid in the one layer within reach, so with a deeper reach it might go on. Near or below the simulated amounts of Cl*, DFT's layers rebuild the face or react, so their saturation is unsure, and a real face may go on reacting.", "rev-vdW-DF2": 0.0, "r²SCAN+rVV10": 0.0, "optB88-vdW": 0.0, "RPBE": 0.0}, {"member": "Si2H6", "note": "MoCl4 leaves as fast as its vapour pressure in the model allows at 75 °C in optB88-vdW. That rate is an upper bound, and the pressure can be several powers of ten off, so any etching, onset or end of growth there is unsure. In rev-vdW-DF2 at 75 to 400 °C a dose converts or removes nearly all of the main solid in the one layer within reach, so with a deeper reach it might go on. Near or below the simulated amounts of Cl*, DFT's layers rebuild the face or react, so their saturation is unsure, and a real face may go on reacting.", "rev-vdW-DF2": 0.0, "r²SCAN+rVV10": 0.0, "optB88-vdW": 0.0, "RPBE": 0.0}, {"member": "Si3H8", "note": "MoCl4 leaves as fast as its vapour pressure in the model allows at 75 °C in optB88-vdW. That rate is an upper bound, and the pressure can be several powers of ten off, so any etching, onset or end of growth there is unsure. In rev-vdW-DF2 at 75 to 400 °C a dose converts or removes nearly all of the main solid in the one layer within reach, so with a deeper reach it might go on. Near or below the simulated amounts of Cl*, DFT's layers rebuild the face or react, so their saturation is unsure, and a real face may go on reacting.", "rev-vdW-DF2": 0.0, "r²SCAN+rVV10": 0.0, "optB88-vdW": 0.0, "RPBE": 0.0}, {"member": "SiCl4 and then H2", "note": "MoCl4 leaves as fast as its vapour pressure in the model allows at 50 °C in optB88-vdW. That rate is an upper bound, and the pressure can be several powers of ten off, so any etching, onset or end of growth there is unsure. In rev-vdW-DF2 at 400 °C a dose converts or removes nearly all of the main solid in the one layer within reach, so with a deeper reach it might go on. Near or below the simulated amounts of Cl*, DFT's layers rebuild the face or react, so their saturation is unsure, and a real face may go on reacting.", "rev-vdW-DF2": 0.0, "r²SCAN+rVV10": 0.0, "optB88-vdW": 0.0, "RPBE": 0.0}, {"member": "SiH2I2", "note": "At 250 °C in r²SCAN+rVV10; 250 °C in optB88-vdW the cycles don't settle, but swing, and their mean is given. Such swings need the model's uniform layer, and may not be real. In rev-vdW-DF2 at 300 to 400 °C a dose converts or removes nearly all of the main solid in the one layer within reach, so with a deeper reach it might go on. Near or below the simulated amounts of Cl* and I*, DFT's layers rebuild the face or react, so their saturation is unsure, and a real face may go on reacting.", "rev-vdW-DF2": 0.0, "r²SCAN+rVV10": 0.0, "optB88-vdW": 0.0, "RPBE": 0.0}, {"member": "SiH3CH3", "note": "MoCl4 leaves as fast as its vapour pressure in the model allows at 50 °C in optB88-vdW. That rate is an upper bound, and the pressure can be several powers of ten off, so any etching, onset or end of growth there is unsure. In rev-vdW-DF2 at 200 to 400 °C a dose converts or removes nearly all of the main solid in the one layer within reach, so with a deeper reach it might go on. Near or below the simulated amounts of Cl*, DFT's layers rebuild the face or react, so their saturation is unsure, and a real face may go on reacting.", "rev-vdW-DF2": 0.0, "r²SCAN+rVV10": 0.0, "optB88-vdW": 0.0, "RPBE": 0.0}, {"member": "SiH3Cl", "note": "MoCl4 leaves as fast as its vapour pressure in the model allows at 50 °C in optB88-vdW. That rate is an upper bound, and the pressure can be several powers of ten off, so any etching, onset or end of growth there is unsure. In rev-vdW-DF2 at 100 and 150 to 400 °C a dose converts or removes nearly all of the main solid in the one layer within reach, so with a deeper reach it might go on. Near or below the simulated amounts of Cl*, DFT's layers rebuild the face or react, so their saturation is unsure, and a real face may go on reacting.", "rev-vdW-DF2": 0.0, "r²SCAN+rVV10": 0.0, "optB88-vdW": 0.0, "RPBE": 0.0}, {"member": "SiH3N(CH3)2", "note": "MoCl4 leaves as fast as its vapour pressure in the model allows at 50 °C in optB88-vdW. That rate is an upper bound, and the pressure can be several powers of ten off, so any etching, onset or end of growth there is unsure. In rev-vdW-DF2 at 175 to 200 and 375 to 400 °C a dose converts or removes nearly all of the main solid in the one layer within reach, so with a deeper reach it might go on. Near or below the simulated amounts of Cl* and N*, DFT's layers rebuild the face or react, so their saturation is unsure, and a real face may go on reacting.", "rev-vdW-DF2": 0.0, "r²SCAN+rVV10": 0.0, "optB88-vdW": 0.0, "RPBE": 0.0}, {"member": "SiH4", "note": "MoCl4 leaves as fast as its vapour pressure in the model allows at 50 °C in optB88-vdW. That rate is an upper bound, and the pressure can be several powers of ten off, so any etching, onset or end of growth there is unsure. In rev-vdW-DF2 at 100 to 400 °C a dose converts or removes nearly all of the main solid in the one layer within reach, so with a deeper reach it might go on. Near or below the simulated amounts of Cl*, DFT's layers rebuild the face or react, so their saturation is unsure, and a real face may go on reacting.", "rev-vdW-DF2": 0.0, "r²SCAN+rVV10": 0.0, "optB88-vdW": 0.0, "RPBE": 0.0}, {"member": "SiH4 and then H2", "note": "MoCl4 leaves as fast as its vapour pressure in the model allows at 50 °C in optB88-vdW. That rate is an upper bound, and the pressure can be several powers of ten off, so any etching, onset or end of growth there is unsure. In rev-vdW-DF2 at 100 to 400 °C a dose converts or removes nearly all of the main solid in the one layer within reach, so with a deeper reach it might go on. Near or below the simulated amounts of Cl*, DFT's layers rebuild the face or react, so their saturation is unsure, and a real face may go on reacting.", "rev-vdW-DF2": 0.0, "r²SCAN+rVV10": 0.0, "optB88-vdW": 0.0, "RPBE": 0.0}, {"member": "SiHCl3 and then H2", "note": "MoCl4 leaves as fast as its vapour pressure in the model allows at 50 °C in optB88-vdW. That rate is an upper bound, and the pressure can be several powers of ten off, so any etching, onset or end of growth there is unsure. In rev-vdW-DF2 at 225 to 400 °C a dose converts or removes nearly all of the main solid in the one layer within reach, so with a deeper reach it might go on. Near or below the simulated amounts of Cl*, DFT's layers rebuild the face or react, so their saturation is unsure, and a real face may go on reacting.", "rev-vdW-DF2": 0.0, "r²SCAN+rVV10": 0.0, "optB88-vdW": 0.0, "RPBE": 0.0}], "agreement": {"margin": 25.0, "all methods but RPBE": {"on_each_member's_sign": {"agree": 0, "disagree": 0, "too_close_to_tell": 11}, "on_each_pair's_order": {"agree": 0, "disagree": 0, "too_close_to_tell": 55}}, "all methods": {"on_each_member's_sign": {"agree": 0, "disagree": 0, "too_close_to_tell": 11}, "on_each_pair's_order": {"agree": 0, "disagree": 0, "too_close_to_tell": 55}}, "r²SCAN+rVV10 against rev-vdW-DF2": {"on_each_member's_sign": {"agree": 0, "disagree": 0, "too_close_to_tell": 11}, "on_each_pair's_order": {"agree": 0, "disagree": 0, "too_close_to_tell": 55}, "mean_difference": 0.0, "mean_absolute_difference_as_percent_of_the_mean_size": null, "mean_absolute_difference_in_changes_between_members_as_percent_of_their_mean_size": null}, "optB88-vdW against rev-vdW-DF2": {"on_each_member's_sign": {"agree": 0, "disagree": 0, "too_close_to_tell": 11}, "on_each_pair's_order": {"agree": 0, "disagree": 0, "too_close_to_tell": 55}, "mean_difference": 0.0, "mean_absolute_difference_as_percent_of_the_mean_size": null, "mean_absolute_difference_in_changes_between_members_as_percent_of_their_mean_size": null}, "RPBE against rev-vdW-DF2": {"on_each_member's_sign": {"agree": 0, "disagree": 0, "too_close_to_tell": 11}, "on_each_pair's_order": {"agree": 0, "disagree": 0, "too_close_to_tell": 55}, "mean_difference": 0.0, "mean_absolute_difference_as_percent_of_the_mean_size": null, "mean_absolute_difference_in_changes_between_members_as_percent_of_their_mean_size": null}}}]}